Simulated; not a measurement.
{"formula": "CuCm2(SO4)2(TeO3)2", "space_group": "P-1", "property": "effective masses", "method": {"name": "r²SCAN without spin–orbit coupling or phonons, as the bare bands' conductivity masses, averaged over each edge's carriers at 300 K", "program": "The DFT code and BoltzTraP2 26.3.1"}, "notes": ["A carrier's mass is the harmonic mean over directions.", "The distance to the next band is the least at one k-point, among the states within 0.1 eV of the edge.", "The moments are held in their order, which a real crystal may have lost at 300 K. Another order, even of nearly the same energy, can halve or double a heavy mass.", "Values are capped at 50 mₑ. A heavier mass is only rough, and the interpolation's noise can make it far too light.", "In reality an actinide's 5f bands are much changed by spin–orbit coupling and by correlation, which are left out, so the figures for any edge that is made of them are only a rough guide.", "The remaining notes are on the crystal's structure and ground state.", "Nearly all the compounds of Cm from which the hull is built are copies of like elements' compounds, so a missing competing phase is likelier than usual.", "r²SCAN can choose the wrong magnetic order, or give one to a crystal that really has none."], "caution": "Some of these results are doubtful; see the notes after them.", "structure": {"cell": {"a": 5.219, "b": 7.996, "c": 8.299, "alpha": 61.96, "beta": 74.22, "gamma": 85.4}, "sites": [["Cu", "1a", 0, 0, 0], ["Cm", "2i", 0.0685, 0.2495, 0.5201], ["Te", "2i", 0.4925, 0.7318, 0.1477], ["S", "2i", 0.2556, 0.7443, 0.7556], ["O", "2i", 0.1347, 0.7455, 0.9356], ["O", "2i", 0.1522, 0.5832, 0.7453], ["O", "2i", 0.1829, 0.9171, 0.5963], ["O", "2i", 0.2549, 0.9277, 0.1504], ["O", "2i", 0.2636, 0.5628, 0.383], ["O", "2i", 0.27, 0.1852, 0.7649], ["O", "2i", 0.4521, 0.2609, 0.2765]], "relaxed_in": "r²SCAN", "starting_structure": "a guess, made by putting other elements into another crystal's structure, with its cell estimated from like compounds, by learned potentials and a fit to DFT's volumes"}, "values": {"electron_mass_mₑ": "over 50", "electron_masses_by_direction_mₑ": {"at 15° from [11−1]": 31, "at 12° from [1−11]": "over 50", "at 10° from [1−1−1]": "over 50"}, "electron_density_of_states_mass_mₑ": 18, "effective_density_of_conduction_states_at_300_K_per_cm3": 1.9e+21, "distance_to_the_next_conduction_band_of_its_spin_eV": 2.06, "hole_mass_mₑ": "over 50", "hole_masses_by_direction_mₑ": {"at 7° from c": "over 50", "at 23° from [1−10]": "over 50", "at 27° from the normal to the bc plane": "over 50"}, "hole_density_of_states_mass_mₑ": 20, "effective_density_of_valence_states_at_300_K_per_cm3": 2.2e+21, "distance_to_the_next_valence_band_of_its_spin_eV": 0.24}, "ground_state": {"method": "r²SCAN", "program": "dft", "energy_above_hull_meV_per_atom": 0, "magnetic_order": "antiferromagnetic"}, "notes_on_the_results": {"notes": ["Electrons: 31.2 mₑ at 15° from [11−1], 89 at 12° from [1−11] and 28000 at 10° from [1−1−1], with a harmonic mean of 69. Their density-of-states mass, with all bands and valleys, is 17.7 mₑ. At the edge's own wavevector, the next band of its spin lies 2.18 eV higher. Among the states within 0.1 eV of the edge, that vertical distance falls to about 2.06 eV.", "Holes: 78 mₑ at 7° from c, 420 at 23° from [1−10] and 1600 at 27° from the normal to the bc plane, with a harmonic mean of 190. Their density-of-states mass, with all bands and valleys, is 20.0 mₑ. At the edge's own wavevector, the next band of its spin lies 0.28 eV lower. Among the states within 0.1 eV of the edge, that vertical distance falls to about 0.24 eV.", "The gap of these bands, 1.75 eV, is well under HSE06's, 4.36, so their edges may be other states than the real ones, or have other shapes.", "The magnetic cell is twice as large as the crystal's primitive cell. That folds the bands, so the next band can be the same one, brought from another wavevector.", "The remaining notes are on the crystal's structure and ground state.", "Without a U, the gap in r²SCAN of a compound with moments on an open d shell can be several times too narrow."], "on_the_method": {"known_error": "We have no test on magnets or on bands as narrow as its electrons' and holes', whose masses depend strongly on the functional, and whose real carriers often hop as small polarons."}}, "run_times": {"this_property": ["r²SCAN single point with band energies, 6 runs (42 atoms, 80 k-points, spin-polarised): from 5.5 min (bands at 50 k-points) to 8.8 min (bands at 160 k-points) on 16 vCPUs, summing to 43 min.", "BoltzTraP2, band interpolation and Boltzmann transport (42 atoms, 8 bands, 50 irreducible k-points): 3 s on 4 vCPUs (AMD EPYC).", "Together these used 11 vCPU-hours."]}}